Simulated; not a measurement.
{"material": "P2/c InNbO₄(110) on F-43m BN(110)", "family": "junctions of semiconductors and insulators", "design": {"substrate": "BN F-43m", "film": "InNbO4", "fit": 1}, "method": "One abrupt interface between two stoichiometric slabs in vacuum, at 0 K, with the film strained to the substrate. Indices are on the axes of each space group's standard setting. Each crystal was relaxed beforehand in r²SCAN+rVV10 in VASP. The learned potential PET-MAD ranked its faces and endings, and with D3 chose the arrangement, and but for magnetic metals and some other magnets set the film's thinning and inner displacements and each slab's far face, which DFT holds as they are. r²SCAN+rVV10 in our DFT code (PAW, 480 eV, dipole correction) relaxed up to 6 Å on each side of the interface, and the same atoms of each slab alone, for up to three pairs of endings. The values are those of the pair with the highest work of separation less the cost of its two cuts, which is the potential's less what the bare slabs gain in DFT. Band edges are those of the unstrained bulk crystals in HSE06, plus any spin–orbit shift from r²SCAN in VASP, lined up by the atoms' potentials in each slab's middle, and followed to the interface along any field there.", "check_against_measurements": {"summary": "The valence offsets were compared with published measurements on 103 pairs, whatever face was measured, and the conduction offsets on 40, many of them derived from measured gaps. They were 0.91 and 0.93 eV off (root mean square). Half of the valence offsets were within 0.38 eV, but 19 missed by over 1 eV, and the worst by 3.9 eV. Sorted afterwards, those with a face that is said to be made neutral by a partly filled plane, or with a warning of a field, did no better than predicting no change, and those with a gap of over 6 eV were about 1.2 eV off. The work and the dipole are unchecked. About a fifth of the library was added after this comparison: most of its magnets, ordered alloys and semimetals, every crystal of over 24 atoms, and those with Pr, Nd or a noble gas.", "properties": {"valence offset": {"bar": "missed, with a mean error in a change of 0.92 eV, against a bar of 0.35 and 1.76 for predicting no change", "least_change_taken_as_resolved": "0.95 eV"}, "conduction offset": {"bar": "missed, with a mean error in a change of 0.70 eV, against a bar of 0.35 and 1.42 for predicting no change", "least_change_taken_as_resolved": "0.95 eV"}}}, "known_limit": "Our DFT code often warns that a k-mesh, which is shifted off Γ, lacks the crystal's symmetry. For 107 bulk crystals with that warning, the HSE06 gaps were within 0.1 eV of VASP's. Its effect on the slabs is untested.", "warnings": ["Nothing tests how far the two crystals would react in time, or whether this interface could be grown. Other faces, endings or oxygen contents can give very different values."], "caution": "Some of these results are doubtful; see the notes after them.", "substrate": {"formula": "BN", "space_group": "F-43m", "lattice_lengths_A": [3.611, 3.611, 3.611], "face": "(110)", "cells_in_the_ending": 1, "outer_planes_before_relaxing": "BN, BN at 1.3 Å, BN at 2.6 Å", "on_the_relaxed_bare_face": "each element's outermost atom lies at a depth of 0.0 Å for N and 0.2 Å for B", "hse06_gap_eV": 5.79, "r2scan_rvv10_gap_without_spin_orbit_coupling_eV": 4.96, "spin_orbit_coupling_included": false, "bare_ionisation_energy_eV": 7.95, "bare_electron_affinity_eV": 2.16}, "film": {"formula": "InNbO4", "space_group": "P2/c", "lattice_lengths_A": [4.849, 5.783, 5.146], "face": "(110)", "cells_in_the_ending": 1, "outer_planes_before_relaxing": "InNbO₂, O₂ at 0.8 Å, O₂ at 2.0 Å, InNbO₂ at 2.7 Å", "on_the_relaxed_bare_face": "each element's outermost atom lies at a depth of 0.0 Å for O, 0.7 Å for In and 0.8 Å for Nb", "note": "The lattice lengths are the unstrained crystal's, and the bare levels the strained film's.", "hse06_gap_eV": 4.87, "r2scan_rvv10_gap_without_spin_orbit_coupling_eV": 3.82, "spin_orbit_coupling_included": true, "bare_ionisation_energy_eV": 8.32, "bare_electron_affinity_eV": 3.45}, "fit": "1 cell of InNbO₄(110) on 4 of BN(110), with [001] along [1-10], in 36.9 Å² and 148 atoms; the film is strained by −0.7% and −4.4% in the plane and +3.2% along its normal", "values": {"valence_offset_eV": -1.76, "conduction_offset_eV": -2.69, "work_of_separation_J_per_m2": 1.83, "shortest_distance_across_A": 1.49, "interface_dipole_eV": -1.4, "alignment": "staggered (type II), with the lower conduction edge in InNbO₄ and the higher valence edge in BN"}, "standard_errors": {}, "definitions": {"valence_offset_eV": "The film's valence edge less the substrate's.", "conduction_offset_eV": "The film's conduction edge less the substrate's.", "work_of_separation_J_per_m2": "The energy to part the interface into two relaxed slabs, with the film still strained.", "shortest_distance_across_A": "The shortest distance between an atom of the substrate and one of the film.", "interface_dipole_eV": "How far joining raises the film's levels against the substrate's, from where a common vacuum level puts them."}, "search": ["the learned potential PET-MAD, with D3's dispersion, relaxed 32 placings, and has a work of separation of 1.84 J/m² for this one", "BN ends, before relaxing and in one cell of its face, in BN, BN at 1.3 Å, BN at 2.6 Å", "InNbO₄ ends, before relaxing and in one cell of its face, in InNbO₂, O₂ at 0.8 Å, O₂ at 2.0 Å, InNbO₂ at 2.7 Å"], "other_endings": [], "bonding": "shortest distance across 1.49 Å (O–B, the film's atom first); contacts within 1.17 times their covalent radii and 0.7 Å of both atoms' shortest: O–B 5.4 per nm² at 1.49–1.50 Å, Nb–N 2.7 per nm² at 2.11 Å, In–N 2.7 per nm² at 2.13 Å, Nb–B 2.7 per nm² at 2.78 Å", "structure": {"cell_A": [[5.106, 0.0, 0.0], [0.0, 7.221, 0.0], [0.0, 0.0, 46.08]], "symbols": "B N B N B N B N B N B N B N B N B N B N B N B N B N B N B N B N B N B N B N B N B N B N B N B N B N B N B N B N B N B N B N B N B N B N B N B N B N B N B N B N B N B N B N B N O O Nb In O O O O In Nb O O O O Nb In O O O O In Nb O O O O Nb In O O O O In Nb O O O O Nb In O O O O In Nb O O O O Nb In O O O O In Nb O O", "substrate_atoms": 88, "positions_from_the_learned_potential_A": [[5.11, 3.42, 6.93], [1.28, 2.76, 6.72], [1.28, 1.8, 7.94], [5.11, 0.92, 7.96], [0.0, 7.22, 9.28], [1.28, 2.71, 9.26], [1.28, 1.81, 10.53], [0.0, 0.9, 10.53], [0.0, 3.61, 11.81], [1.28, 2.71, 11.81], [1.28, 1.81, 13.08], [0.0, 0.9, 13.08], [0.0, 0.0, 14.36], [1.28, 2.71, 14.36], [1.28, 1.81, 15.64], [0.0, 0.9, 15.64], [0.0, 7.22, 16.91], [1.28, 2.71, 16.89], [1.28, 1.8, 18.2], [0.0, 0.91, 18.17], [0.02, 0.02, 19.48], [1.27, 2.73, 19.37], [5.11, 7.03, 6.93], [1.28, 6.38, 6.72], [1.28, 5.41, 7.94], [5.11, 4.53, 7.96], [0.0, 3.61, 9.28], [1.28, 6.32, 9.26], [1.28, 5.42, 10.53], [0.0, 4.51, 10.53], [0.0, 7.22, 11.81], [1.28, 6.32, 11.81], [1.28, 5.42, 13.08], [0.0, 4.51, 13.08], [0.0, 3.61, 14.36], [1.28, 6.32, 14.36], [1.28, 5.42, 15.64], [0.0, 4.51, 15.64], [0.0, 3.61, 16.89], [1.28, 6.31, 16.9], [1.28, 5.43, 18.24], [5.1, 4.53, 18.21], [0.04, 3.4, 19.19], [1.27, 6.38, 19.44], [2.55, 3.42, 6.93], [3.83, 2.76, 6.72], [3.83, 1.8, 7.94], [2.55, 0.92, 7.96], [2.55, 7.22, 9.28], [3.83, 2.71, 9.26], [3.83, 1.81, 10.53], [2.55, 0.9, 10.53], [2.55, 3.61, 11.81], [3.83, 2.71, 11.81], [3.83, 1.81, 13.08], [2.55, 0.9, 13.08], [2.55, 0.0, 14.36], [3.83, 2.71, 14.36], [3.83, 1.81, 15.64], [2.55, 0.9, 15.64], [2.55, 7.21, 16.89], [3.83, 2.71, 16.9], [3.84, 1.77, 18.17], [2.56, 0.9, 18.19], [2.52, 7.03, 19.23], [3.84, 2.7, 19.39], [2.55, 7.03, 6.93], [3.83, 6.38, 6.72], [3.83, 5.41, 7.94], [2.55, 4.53, 7.96], [2.55, 3.61, 9.28], [3.83, 6.32, 9.26], [3.83, 5.42, 10.53], [2.55, 4.51, 10.53], [2.55, 7.22, 11.81], [3.83, 6.32, 11.81], [3.83, 5.42, 13.08], [2.55, 4.51, 13.08], [2.55, 3.61, 14.36], [3.83, 6.32, 14.36], [3.83, 5.42, 15.64], [2.55, 4.51, 15.64], [2.55, 3.62, 16.93], [3.83, 6.31, 16.91], [3.82, 5.4, 18.21], [2.55, 4.53, 18.23], [2.52, 3.54, 19.52], [3.82, 6.36, 19.43], [1.98, 2.97, 39.32], [1.39, 6.34, 39.36], [1.44, 4.62, 38.57], [1.74, 1.03, 38.66], [4.83, 4.19, 38.19], [3.6, 0.38, 38.04], [2.29, 4.89, 36.93], [0.76, 1.39, 36.83], [4.15, 4.07, 36.23], [4.21, 0.48, 36.34], [4.98, 6.01, 36.01], [3.25, 2.26, 35.97], [2.59, 0.07, 35.17], [0.8, 3.55, 35.08], [1.65, 1.89, 34.81], [1.57, 5.54, 34.83], [0.05, 0.93, 34.36], [3.37, 4.56, 34.19], [2.39, 2.02, 33.11], [0.65, 5.64, 32.93], [4.19, 1.03, 32.48], [4.15, 4.68, 32.49], [4.96, 2.99, 32.21], [3.19, 6.49, 32.17], [2.57, 4.31, 31.3], [0.8, 0.59, 31.25], [1.6, 6.13, 30.98], [1.56, 2.56, 30.99], [5.1, 5.16, 30.54], [3.37, 1.57, 30.36], [2.34, 6.26, 29.28], [0.6, 2.66, 29.1], [4.14, 5.27, 28.64], [4.1, 1.7, 28.66], [4.91, 0.01, 28.38], [3.14, 3.51, 28.33], [2.52, 1.33, 27.47], [0.75, 4.83, 27.42], [1.55, 3.15, 27.14], [1.51, 6.8, 27.16], [5.05, 2.18, 26.7], [3.32, 5.81, 26.53], [2.23, 3.31, 25.43], [0.58, 6.96, 25.26], [4.02, 2.27, 24.9], [4.13, 5.93, 24.87], [4.87, 4.21, 24.58], [3.05, 0.43, 24.58], [2.71, 5.54, 23.39], [0.3, 1.77, 23.25], [1.61, 0.33, 23.22], [1.4, 3.92, 23.22], [0.21, 6.27, 22.89], [2.86, 2.45, 23.02], [2.63, 0.38, 21.67], [5.07, 3.83, 21.68], [3.84, 5.68, 21.46], [4.03, 2.26, 21.46], [5.01, 0.79, 20.73], [2.66, 3.96, 20.92]], "relaxed_positions_A": [[5.11, 3.42, 6.93], [1.28, 2.76, 6.72], [1.28, 1.8, 7.94], [5.11, 0.92, 7.96], [0.0, 7.22, 9.28], [1.28, 2.71, 9.26], [1.28, 1.81, 10.53], [0.0, 0.9, 10.53], [0.0, 3.61, 11.81], [1.28, 2.71, 11.81], [1.28, 1.81, 13.08], [0.0, 0.9, 13.08], [0.0, 0.0, 14.36], [1.28, 2.71, 14.36], [1.28, 1.81, 15.64], [0.0, 0.9, 15.64], [0.0, 7.22, 16.92], [1.28, 2.71, 16.9], [1.27, 1.8, 18.21], [-0.0, 0.91, 18.18], [0.02, 0.02, 19.47], [1.27, 2.72, 19.41], [5.11, 7.03, 6.93], [1.28, 6.38, 6.72], [1.28, 5.41, 7.94], [5.11, 4.53, 7.96], [0.0, 3.61, 9.28], [1.28, 6.32, 9.26], [1.28, 5.42, 10.53], [0.0, 4.51, 10.53], [0.0, 7.22, 11.81], [1.28, 6.32, 11.81], [1.28, 5.42, 13.08], [0.0, 4.51, 13.08], [0.0, 3.61, 14.36], [1.28, 6.32, 14.36], [1.28, 5.42, 15.64], [0.0, 4.51, 15.64], [0.0, 3.6, 16.89], [1.27, 6.31, 16.91], [1.28, 5.42, 18.25], [5.1, 4.53, 18.22], [0.05, 3.41, 19.21], [1.26, 6.36, 19.47], [2.55, 3.42, 6.93], [3.83, 2.76, 6.72], [3.83, 1.8, 7.94], [2.55, 0.92, 7.96], [2.55, 7.22, 9.28], [3.83, 2.71, 9.26], [3.83, 1.81, 10.53], [2.55, 0.9, 10.53], [2.55, 3.61, 11.81], [3.83, 2.71, 11.81], [3.83, 1.81, 13.08], [2.55, 0.9, 13.08], [2.55, 0.0, 14.36], [3.83, 2.71, 14.36], [3.83, 1.81, 15.64], [2.55, 0.9, 15.64], [2.55, 7.2, 16.89], [3.83, 2.71, 16.91], [3.83, 1.78, 18.18], [2.55, 0.9, 18.2], [2.51, 7.04, 19.25], [3.84, 2.72, 19.41], [2.55, 7.03, 6.93], [3.83, 6.38, 6.72], [3.83, 5.41, 7.94], [2.55, 4.53, 7.96], [2.55, 3.61, 9.28], [3.83, 6.32, 9.26], [3.83, 5.42, 10.53], [2.55, 4.51, 10.53], [2.55, 7.22, 11.81], [3.83, 6.32, 11.81], [3.83, 5.42, 13.08], [2.55, 4.51, 13.08], [2.55, 3.61, 14.36], [3.83, 6.32, 14.36], [3.83, 5.42, 15.64], [2.55, 4.51, 15.64], [2.54, 3.62, 16.93], [3.83, 6.31, 16.91], [3.82, 5.4, 18.21], [2.56, 4.53, 18.24], [2.52, 3.55, 19.52], [3.82, 6.37, 19.43], [2.09, 2.98, 39.34], [1.49, 6.35, 39.38], [1.54, 4.64, 38.59], [1.84, 1.05, 38.68], [4.93, 4.21, 38.21], [3.71, 0.4, 38.06], [2.4, 4.91, 36.95], [0.86, 1.41, 36.84], [4.25, 4.09, 36.25], [4.31, 0.5, 36.35], [5.08, 6.02, 36.03], [3.35, 2.28, 35.99], [2.7, 0.08, 35.19], [0.9, 3.57, 35.09], [1.75, 1.9, 34.82], [1.68, 5.56, 34.85], [0.15, 0.94, 34.38], [3.47, 4.57, 34.2], [2.5, 2.03, 33.13], [0.76, 5.65, 32.95], [4.3, 1.04, 32.49], [4.25, 4.69, 32.51], [5.06, 3.01, 32.23], [3.29, 6.51, 32.18], [2.67, 4.33, 31.32], [0.9, 0.61, 31.27], [1.71, 6.14, 30.99], [1.67, 2.57, 31.01], [5.21, 5.18, 30.55], [3.47, 1.58, 30.38], [2.44, 6.27, 29.29], [0.71, 2.67, 29.12], [4.25, 5.28, 28.66], [4.2, 1.71, 28.68], [5.01, 0.03, 28.4], [3.24, 3.53, 28.35], [2.62, 1.34, 27.49], [0.85, 4.85, 27.44], [1.66, 3.16, 27.16], [1.62, 6.81, 27.18], [5.16, 2.2, 26.72], [3.42, 5.82, 26.55], [2.39, 3.35, 25.49], [0.67, 6.98, 25.27], [4.13, 2.3, 24.89], [4.24, 5.93, 24.88], [5.02, 4.22, 24.59], [3.15, 0.45, 24.6], [2.88, 5.57, 23.39], [0.35, 1.75, 23.25], [1.7, 0.37, 23.25], [1.48, 4.02, 23.07], [0.37, 6.22, 22.88], [2.87, 2.45, 23.06], [2.67, 0.43, 21.67], [5.06, 3.81, 21.67], [3.95, 5.7, 21.45], [4.02, 2.24, 21.45], [5.01, 0.77, 20.75], [2.66, 4.0, 20.95]], "largest_force_eV_per_A": 0.182}, "notes_on_the_results": {"warnings": ["The crystals have begun to react or mix, and the values include that. These atoms have lost at least half of their shortest bonds to their own crystal, and are bonded to the other: 1 O of InNbO₄ (from In to B)."]}, "run_times": ["structure search with the learned potential PET-MAD and D3 (148 atoms): 476 s on 16 vCPUs (AMD EPYC).", "r²SCAN+rVV10 potentials and edges of a bulk crystal in our DFT code, 2 runs (2 to 12 atoms): 5 to 7 s each on 16 vCPUs (AMD EPYC).", "HSE06 band edges of a bulk crystal in our DFT code, 2 runs (2 to 12 atoms): 6 to 10 s each on 16 vCPUs (AMD EPYC).", "r²SCAN+rVV10 relaxation of a slab in our DFT code, 4 runs (60 to 148 atoms): 34 to 554 s each on 16 vCPUs (AMD EPYC, Intel Xeon).", "r²SCAN+rVV10 single point of a slab in our DFT code, 3 runs (60 to 148 atoms): 27 to 245 s each on 16 vCPUs (AMD EPYC, Intel Xeon)."]}